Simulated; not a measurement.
{"property": "ideal biaxial strength", "host": "Ru", "host_structure": "fcc", "load": "biaxial tension in (1 1 1)", "series": ["Ideal strengths of fcc Ru", "The ideal strength of fcc crystals in biaxial tension in (1 1 1)"], "definition": "The crystal is stretched equally along x and y, in (1 1 1), as in a strained film. It is free along the normal, and its atoms relax. The stress is the mean of xx and yy. The x axis is along [1 -1 0]. The ideal strength is the first peak of the true stress against the engineering strain, along a path that keeps the cell's periodicity and the symmetry that the load leaves. It is an upper bound for a crystal with no defects, and real ones usually fail far below it.", "method": "r²SCAN, PBEsol and RPBE each relaxed the crystal and followed its own path, in VASP 6.6.1 (a patched build), in a cell of 1 atom with 19,683 k-points and Methfessel–Paxton smearing of 0.16 eV. All values are from plane waves to 600 eV and the PAW dataset Ru_sv_GW. Stresses were corrected for the basis's Pulay stress. An optimiser of ours relaxed whatever the load's symmetry leaves free, until what was left should change the stress by about 1% or 0.02 GPa, though a point, even the peak, can be some 6% high where the crystal is about to give way. The highest point was then nudged, within that symmetry, and relaxed again more tightly. A fall of under 2% or 0.12 GPa isn't counted as a peak. The peak is the highest calculated point, so its strain can be off by half a step, and its stress can be about 2% low. The runs had no spin. r²SCAN's path was tested near its highest stress, and further back if it was unstable there. The test took the phonons by finite displacements (Phonopy), at the 32 wavevectors of a supercell of 32 atoms with 250 k-points, and long waves in every direction from the elastic constants under that stress. It misses instabilities at other wavevectors, and any that has healed by that strain. Wavevectors are in the conventional cell's reciprocal vectors. There is no spin–orbit coupling, zero-point motion or temperature.", "known_errors": "Values of this sort haven't been checked against measurements. In a sample of cases, a finer k-mesh with less smearing moved most peaks by under 1%, but several metals' by up to 7%. Where a curve pauses, the mesh can also decide whether that pause counts as the first peak, and so change the value severalfold. Single points in a second code, our DFT code, on the same structures gave most peak stresses within 2%, and all over 1 GPa within 6%. A metal's first slope is less certain than its peak. ", "doubts": ["Some of these results are doubtful; see the notes after them."], "peak_stress_GPa": {"r2SCAN": 44.3, "PBEsol": 45.9, "RPBE": 39.1}, "agreement": "The methods span 6.8 GPa, or 16% of their mean size.", "strain_at_the_peak_percent": {"r2SCAN": 14.0, "PBEsol": 14.0, "RPBE": 14.0}, "how_the_path_ends": {"r2SCAN, PBEsol and RPBE": "The stress passes through a smooth peak."}, "earlier_instability": "In r²SCAN the path becomes unstable at about 2.1% strain and 14.1 GPa, which is 32% of its highest stress, by a soft phonon at q = (1, 0, 0). Beyond that the crystal would leave this path. It may fail there, or turn into a less symmetric form that carries more, which wasn't followed.", "peak_stress_over_modulus_under_this_load_r2SCAN": 0.059, "unstrained_crystal": {"space_group": "Fm-3m (225)", "conventional_cell_to_which_the_indices_refer": {"r2SCAN": {"a_ang": 3.785}, "PBEsol": {"a_ang": 3.769}, "RPBE": {"a_ang": 3.829}}, "modulus_under_this_load_from_the_elastic_constants_r2SCAN_GPa": 756, "the_same_from_a_parabola_through_the_path's_first_three_points_r2SCAN_GPa": 751, "structure_r2SCAN": {"cell_ang": [[-1.338, -0.773, 2.185], [1.338, -0.773, 2.185], [0.0, 1.545, 2.185]], "atoms_ang": ["Ru 0.000 0.000 0.000"]}}, "path_r2SCAN": {"columns": ["strain_percent", "stress_GPa", "energy_meV_per_atom", "volume_change_percent", "strain_along_z_percent", "the_Ru–Ru_bond_that_stretches_most_ang"], "rows": ["0.0 | 0.0 | 0.0 | 0.0 | 0.0 | 2.676", "0.8 | 5.77 | 3.8 | 1.2 | -0.4 | 2.698", "2.0 | 13.5 | 23.5 | 3.1 | -0.9 | 2.73", "4.0 | 24.3 | 89.0 | 6.3 | -1.8 | 2.783", "6.0 | 32.3 | 187.9 | 9.4 | -2.7 | 2.837", "8.0 | 38.0 | 311.5 | 12.4 | -3.6 | 2.89", "10.0 | 41.9 | 453.1 | 15.4 | -4.7 | 2.944", "12.0 | 44.0 | 606.4 | 18.2 | -5.8 | 2.997", "14.0 | 44.3 | 764.7 | 20.5 | -7.2 | 3.051", "15.0 | 43.6 | 843.4 | 21.5 | -8.1 | 3.078", "16.0 | 42.0 | 919.9 | 22.1 | -9.2 | 3.104"]}, "tests_of_stability_r2SCAN": {"columns": ["strain_percent", "lowest_phonon", "stiffness_of_the_softest_long_wave_GPa"], "rows": ["2.0 | 0.56 THz at q = (1, 0, 0) | 110.9", "4.0 | 2.35i THz at q = (1, 0, 0) | 91.4", "8.0 | 5.23i THz at q = (1, 0, 0) | 53.8", "12.0 | 6.61i THz at q = (1, 0, 0) | 28.7"]}, "path_PBEsol_strain_percent_and_stress_GPa": "0.0 0.0; 0.8 5.95; 2.0 13.9; 4.0 25.0; 6.0 33.2; 8.0 39.1; 10.0 43.1; 12.0 45.4; 14.0 45.9; 15.0 45.3; 16.0 43.9", "path_RPBE_strain_percent_and_stress_GPa": "0.0 0.01; 0.8 5.11; 2.0 12.0; 4.0 21.4; 6.0 28.4; 8.0 33.4; 10.0 36.8; 12.0 38.7; 14.0 39.1; 16.0 37.6", "at_the_highest_stress_r2SCAN": {"space_group": "R-3m (166)", "stresses_xx_yy_zz_yz_xz_xy_GPa_tension_positive": [44.3, 44.3, 0.02, 0.0, 0.0, 0.0], "bonds_in_the_cell_with_their_lengths_unstrained_and_here_ang": ["3 Ru–Ru: 2.68 to 3.05", "3 Ru–Ru: 2.68 to 2.69"], "structure": {"cell_ang": [[-1.525, -0.881, 2.027], [1.525, -0.881, 2.027], [0.0, 1.761, 2.027]], "atoms_ang": ["Ru 0.000 0.000 0.000"]}}, "notes_on_the_results": {"doubts": ["At the highest stress, r²SCAN has a state with moments of up to 1.31 μB that is 54.1 meV an atom lower. On the same structure its stress is about 23.0 GPa, against 44.3 without spin."]}, "run_times": ["r²SCAN relaxation of the crystal, in VASP (1 atoms): 188 s on 16 vCPUs (AMD EPYC).", "r²SCAN relaxations along the path, in VASP (1 atoms): 775 s on 16 vCPUs (Intel Xeon).", "r²SCAN single point at the peak, and a trial of moments, in VASP (1 atoms): 205 s on 16 vCPUs (AMD EPYC).", "r²SCAN phonons and stiffness of the unstrained crystal, in VASP (32 atoms): 2,394 s on 32 vCPUs (AMD EPYC).", "r²SCAN phonons and stiffness of the strained crystal, in VASP, 4 runs (32 atoms): 2,391 to 4,691 s each on 32 vCPUs (AMD EPYC).", "PBEsol relaxation of the crystal, in VASP (1 atoms): 27 s on 16 vCPUs (AMD EPYC).", "PBEsol relaxations along the path, in VASP (1 atoms): 378 s on 16 vCPUs (Intel Xeon).", "RPBE relaxation of the crystal, in VASP (1 atoms): 34 s on 16 vCPUs (AMD EPYC).", "RPBE relaxations along the path, in VASP (1 atoms): 359 s on 16 vCPUs (Intel Xeon)."]}